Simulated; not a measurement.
{"material": "P6₃/mmc Ti₂InN(0001) on P-42₁m BaTe₃(100)", "family": "metals on semiconductors and insulators", "design": {"substrate": "BaTe3", "film": "Ti2InN", "fit": 1}, "method": "One abrupt interface between two stoichiometric slabs in vacuum, at 0 K, with the film strained to the substrate. Indices are on the axes of each space group's standard setting. Each crystal was relaxed beforehand in r²SCAN+rVV10 in VASP. The learned potential PET-MAD ranked its faces and endings, and with D3 chose the arrangement, and but for magnetic metals and some other magnets set the film's thinning and inner displacements and each slab's far face, which DFT holds as they are. r²SCAN+rVV10 in our DFT code (PAW, 480 eV, dipole correction) relaxed up to 6 Å on each side of the interface, and the same atoms of each slab alone, for up to three pairs of endings. The values are those of the pair with the highest work of separation less the cost of its two cuts, which is the potential's less what the bare slabs gain in DFT. Band edges are those of the unstrained bulk crystals in HSE06, plus any spin–orbit shift from r²SCAN in VASP, lined up by the atoms' potentials in each slab's middle, and followed to the interface along any field there.", "check_against_measurements": {"summary": "The barriers were compared with published measurements on 249 pairs, whatever face was measured and with a pair's two barriers related by its measured gap, and were 0.45 eV off for electrons and 0.53 for holes (root mean square), with the largest misses on wide gaps. Their differences between two substrates under one metal beat predicting none, though for electrons only narrowly without the gaps of over 5 eV, but those between two metals on one substrate didn't: they were 0.44 eV off against 0.38, though 70% of those measured at 0.2 eV or more had the right sign. The works were compared with those of 62 pairs, mostly from liquid drops on ceramics or glass and then raised by 28% (the median by which the solid metals' calculated surface energies exceed their liquids' measured surface tensions), and were 0.76 J/m² too high on average, most of all on nitrides, SiC and diamond, and their differences were worse than predicting none (1.04 against 0.54 J/m²). The dipole is unchecked. Where two metals' barriers were calculated to differ by 0.65 eV or more, the measured difference was typically a third of that, so a ranking of metals is the calculation's, and may not hold in real contacts. The 25 electron barriers that were calculated at 0.6 eV or less, with 1.5 eV or more for holes, were 0.5 eV too low on average. About a fifth of the library was added after this comparison: most of its magnets, ordered alloys and semimetals, every crystal of over 24 atoms, and those with Pr, Nd or a noble gas. Eleven electron barriers with those metals, seven of them Cr's, were then 0.77 eV off, or 0.43 without Cr on BN, which was 2.2 eV too low. Three more were stopped unfinished.", "properties": {"electron barrier": {"bar": "missed, with an error in a change of substrate of 0.63 eV, against a bar of 0.40 and 1.31 for predicting no change", "least_change_taken_as_resolved": "0.65 eV"}, "hole barrier": {"bar": "missed, with an error in a change of substrate of 0.80 eV, against a bar of 0.40 and 1.71 for predicting no change", "least_change_taken_as_resolved": "0.8 eV"}}, "failed": {"a barrier's change between two metals on one substrate": "an error of 0.44 eV, against a bar of 0.40 and 0.38 for predicting no change", "work of separation": "an error in a change of 1.04 J/m², against a bar of 0.45 and 0.54 for predicting no change"}}, "known_limit": "Against measurements of liquid metals on crystals with a gap, this method's works of separation did worse than predicting no change. They are those of ideal, clean faces, and can be many times the measured ones, above all on diamond, SiC and nitrides.", "warnings": ["Nothing tests how far the two crystals would react in time, or whether this interface could be grown. Other faces, endings or oxygen contents can give very different values."], "caution": "Some of these results are doubtful; see the notes after them.", "substrate": {"formula": "BaTe3", "space_group": "P-42_1m", "lattice_lengths_A": [7.971, 7.971, 4.426], "face": "(100)", "cells_in_the_ending": 1, "outer_planes_before_relaxing": "Te, BaTe at 1.6 Å", "on_the_relaxed_bare_face": "each element's outermost atom lies at a depth of 0.0 Å for Te and 2.0 Å for Ba", "hse06_gap_eV": 1.38, "r2scan_rvv10_gap_without_spin_orbit_coupling_eV": 1.07, "spin_orbit_coupling_included": true, "bare_ionisation_energy_eV": 5.69, "bare_electron_affinity_eV": 4.31}, "film": {"formula": "Ti2InN", "space_group": "P6_3/mmc", "lattice_lengths_A": [3.065, 3.065, 13.999], "face": "(0001)", "cells_in_the_ending": 1, "outer_planes_before_relaxing": "Ti, N at 1.1 Å, Ti at 2.2 Å", "on_the_relaxed_bare_face": "each element's outermost atom lies at a depth of 0.0 Å for Ti, 1.1 Å for N and 4.7 Å for In", "note": "The lattice lengths are the unstrained crystal's, and the bare levels the strained film's.", "bare_work_function_eV": 4.82}, "fit": "9 cells of Ti₂InN(0001) on 2 of BaTe₃(100), with [2-1-10] along [001], in 70.6 Å² and 120 atoms; the film is strained by +0.1% and −3.7% in the plane and +1.3% along its normal", "values": {"electron_barrier_eV": 1.07, "hole_barrier_eV": 0.31, "work_of_separation_J_per_m2": 2.99, "shortest_distance_across_A": 2.6, "interface_dipole_eV": -0.56}, "standard_errors": {}, "definitions": {"electron_barrier_eV": "The substrate's conduction edge less the Fermi level.", "hole_barrier_eV": "The Fermi level less the substrate's valence edge.", "work_of_separation_J_per_m2": "The energy to part the interface into two relaxed slabs, with the film still strained.", "shortest_distance_across_A": "The shortest distance between an atom of the substrate and one of the film.", "interface_dipole_eV": "How far joining raises the film's levels against the substrate's, from where a common vacuum level puts them."}, "search": ["the learned potential PET-MAD, with D3's dispersion, relaxed 32 placings of 2 pairs of endings, and has a work of separation of 3.35 J/m² for this one", "BaTe₃ ends, before relaxing and in one cell of its face, in Te, BaTe at 1.6 Å", "Ti₂InN ends, before relaxing and in one cell of its face, in Ti, N at 1.1 Å, Ti at 2.2 Å"], "other_endings": [], "bonding": "shortest distance across 2.60 Å (Ti–Te, the film's atom first); contacts within 1.17 times their covalent radii and 0.7 Å of both atoms' shortest: Ti–Te 17.0 per nm² at 2.60–2.95 Å", "structure": {"cell_A": [[-8.853, 0.0, 0.0], [-4.426, -7.971, 0.0], [0.0, 0.0, 50.4]], "symbols": "Te Ba Te Te Te Ba Te Te Te Ba Te Te Te Ba Te Te Te Ba Te Te Te Ba Te Te Te Ba Te Te Te Ba Te Te Te Ba Te Te Te Ba Te Te Te Ba Te Te Te Ba Te Te In Ti N Ti In Ti N Ti In Ti N Ti In Ti N Ti In Ti N Ti In Ti N Ti In Ti N Ti In Ti N Ti In Ti N Ti In Ti N Ti In Ti N Ti In Ti N Ti In Ti N Ti In Ti N Ti In Ti N Ti In Ti N Ti In Ti N Ti In Ti N Ti", "substrate_atoms": 48, "positions_from_the_learned_potential_A": [[-6.67, -5.99, 6.55], [-8.85, -4.0, 8.55], [-4.92, -7.63, 7.98], [-6.6, -1.4, 9.61], [-6.63, -5.61, 10.67], [-4.43, 0.0, 12.22], [-8.32, -3.99, 12.22], [-6.66, -2.38, 13.82], [-6.62, -6.37, 14.61], [-8.85, -3.99, 16.21], [-0.54, 0.0, 16.21], [-6.62, -1.6, 17.81], [-6.66, -5.59, 18.59], [-4.43, 0.0, 20.19], [-8.32, -3.99, 20.19], [-6.66, -2.38, 21.79], [-6.62, -6.37, 22.58], [-8.85, -3.99, 24.18], [-0.54, 0.0, 24.18], [-6.53, -1.66, 25.87], [-6.7, -5.0, 26.72], [-8.91, -7.31, 27.51], [-8.93, -4.65, 29.96], [-6.38, -1.06, 29.97], [-11.1, -5.99, 6.55], [-4.42, -4.0, 8.55], [-9.35, -7.63, 7.98], [-2.17, -1.4, 9.61], [-11.06, -5.61, 10.67], [0.0, 0.0, 12.22], [-3.89, -3.99, 12.22], [-2.23, -2.38, 13.82], [-11.05, -6.37, 14.61], [-4.43, -3.99, 16.21], [-4.96, 0.0, 16.21], [-2.2, -1.6, 17.81], [-11.08, -5.59, 18.59], [0.0, 0.0, 20.19], [-3.89, -3.99, 20.19], [-2.23, -2.38, 21.79], [-11.05, -6.37, 22.58], [-4.43, -3.99, 24.18], [-4.96, 0.0, 24.18], [-2.07, -1.66, 25.88], [-11.19, -5.01, 26.72], [-4.49, -7.36, 27.72], [-4.51, -4.27, 29.97], [-2.61, -1.08, 29.97], [-11.86, -6.48, 43.85], [-10.4, -5.6, 41.37], [-10.4, -7.37, 40.25], [-11.87, -6.48, 39.11], [-10.4, -5.59, 36.74], [-11.84, -6.46, 34.4], [-10.4, -7.37, 33.23], [-10.41, -5.59, 32.11], [-5.96, -6.48, 43.85], [-4.5, -5.6, 41.37], [-4.5, -7.37, 40.25], [-5.97, -6.48, 39.11], [-4.5, -5.59, 36.74], [-6.01, -6.46, 34.4], [-4.5, -7.37, 33.42], [-4.5, -5.67, 32.18], [-8.91, -6.48, 43.85], [-7.45, -5.6, 41.37], [-7.45, -7.37, 40.25], [-8.92, -6.48, 39.11], [-7.45, -5.59, 36.74], [-8.93, -6.49, 34.36], [-7.45, -7.37, 33.23], [-7.44, -5.59, 32.11], [-10.39, -3.83, 43.85], [-8.92, -2.95, 41.37], [-8.92, -4.71, 40.25], [-10.4, -3.82, 39.11], [-8.93, -2.93, 36.74], [-10.41, -3.81, 34.36], [-8.92, -4.72, 33.27], [-8.93, -2.95, 32.12], [-4.49, -3.83, 43.85], [-3.02, -2.95, 41.37], [-3.02, -4.71, 40.25], [-4.5, -3.82, 39.11], [-3.02, -2.93, 36.74], [-4.5, -3.79, 34.35], [-3.03, -4.71, 33.25], [-3.01, -2.97, 32.06], [-7.44, -3.83, 43.85], [-5.97, -2.95, 41.37], [-5.97, -4.71, 40.25], [-7.45, -3.82, 39.11], [-5.97, -2.93, 36.74], [-7.44, -3.81, 34.36], [-5.97, -4.71, 33.25], [-5.99, -2.96, 32.06], [-8.91, -1.17, 43.85], [-7.45, -0.29, 41.37], [-7.45, -2.06, 40.25], [-8.92, -1.16, 39.11], [-7.45, -0.27, 36.74], [-8.93, -1.2, 34.4], [-7.45, -2.05, 33.24], [-7.51, -0.24, 32.2], [-3.01, -1.17, 43.85], [-1.54, -0.29, 41.37], [-1.55, -2.06, 40.25], [-3.02, -1.16, 39.11], [-1.55, -0.27, 36.74], [-3.05, -1.18, 34.35], [-1.55, -2.05, 33.24], [-1.49, -0.24, 32.2], [-5.96, -1.17, 43.85], [-4.5, -0.29, 41.37], [-4.5, -2.06, 40.25], [-5.97, -1.16, 39.11], [-4.5, -0.27, 36.74], [-5.95, -1.18, 34.35], [-4.5, -2.06, 33.16], [-4.5, -0.29, 32.05]], "relaxed_positions_A": [[-6.67, -5.99, 6.55], [-8.85, -4.0, 8.55], [-4.92, -7.63, 7.98], [-6.6, -1.4, 9.61], [-6.63, -5.61, 10.67], [-4.43, 0.0, 12.22], [-8.32, -3.99, 12.22], [-6.66, -2.38, 13.82], [-6.62, -6.37, 14.61], [-8.85, -3.99, 16.21], [-0.54, 0.0, 16.21], [-6.62, -1.6, 17.81], [-6.66, -5.59, 18.59], [-4.43, 0.0, 20.19], [-8.32, -3.99, 20.19], [-6.66, -2.38, 21.79], [-6.62, -6.37, 22.58], [-8.85, -3.99, 24.18], [-0.54, 0.0, 24.18], [-6.58, -1.6, 25.85], [-6.67, -5.03, 26.74], [-8.91, -7.32, 27.54], [-8.92, -4.57, 29.91], [-6.39, -1.11, 29.96], [-11.1, -5.99, 6.55], [-4.42, -4.0, 8.55], [-9.35, -7.63, 7.98], [-2.17, -1.4, 9.61], [-11.06, -5.61, 10.67], [0.0, 0.0, 12.22], [-3.89, -3.99, 12.22], [-2.23, -2.38, 13.82], [-11.05, -6.37, 14.61], [-4.43, -3.99, 16.21], [-4.96, 0.0, 16.21], [-2.2, -1.6, 17.81], [-11.08, -5.59, 18.59], [0.0, 0.0, 20.19], [-3.89, -3.99, 20.19], [-2.23, -2.38, 21.79], [-11.05, -6.37, 22.58], [-4.43, -3.99, 24.18], [-4.96, 0.0, 24.18], [-2.12, -1.6, 25.87], [-11.18, -5.04, 26.75], [-4.49, -7.39, 27.77], [-4.49, -4.3, 29.93], [-2.61, -1.13, 29.96], [-11.86, -6.47, 43.88], [-10.39, -5.59, 41.4], [-10.4, -7.35, 40.27], [-11.87, -6.46, 39.14], [-10.4, -5.57, 36.77], [-11.85, -6.46, 34.38], [-10.41, -7.38, 33.22], [-10.39, -5.62, 32.06], [-5.96, -6.47, 43.88], [-4.49, -5.59, 41.4], [-4.49, -7.35, 40.27], [-5.97, -6.46, 39.14], [-4.5, -5.57, 36.77], [-6.01, -6.47, 34.39], [-4.5, -7.38, 33.36], [-4.51, -5.66, 32.15], [-8.91, -6.47, 43.88], [-7.44, -5.59, 41.4], [-7.44, -7.35, 40.27], [-8.92, -6.46, 39.14], [-7.45, -5.57, 36.77], [-8.93, -6.49, 34.37], [-7.45, -7.38, 33.23], [-7.47, -5.62, 32.08], [-10.39, -3.81, 43.88], [-8.92, -2.93, 41.4], [-8.92, -4.7, 40.27], [-10.4, -3.81, 39.14], [-8.92, -2.91, 36.77], [-10.41, -3.81, 34.36], [-8.93, -4.71, 33.26], [-8.93, -2.94, 32.06], [-4.48, -3.81, 43.88], [-3.02, -2.93, 41.4], [-3.02, -4.7, 40.27], [-4.49, -3.81, 39.14], [-3.02, -2.91, 36.77], [-4.5, -3.81, 34.34], [-3.03, -4.73, 33.22], [-3.02, -2.99, 32.06], [-7.44, -3.81, 43.88], [-5.97, -2.93, 41.4], [-5.97, -4.7, 40.27], [-7.44, -3.81, 39.14], [-5.97, -2.91, 36.77], [-7.44, -3.81, 34.37], [-5.98, -4.73, 33.22], [-5.99, -2.99, 32.06], [-8.91, -1.15, 43.88], [-7.44, -0.27, 41.4], [-7.44, -2.04, 40.27], [-8.92, -1.15, 39.14], [-7.45, -0.26, 36.77], [-8.93, -1.21, 34.39], [-7.45, -2.05, 33.23], [-7.5, -0.26, 32.17], [-3.01, -1.15, 43.88], [-1.54, -0.27, 41.4], [-1.54, -2.04, 40.27], [-3.02, -1.15, 39.14], [-1.54, -0.26, 36.77], [-3.05, -1.18, 34.35], [-1.55, -2.05, 33.22], [-1.51, -0.26, 32.17], [-5.96, -1.15, 43.88], [-4.49, -0.27, 41.4], [-4.49, -2.04, 40.27], [-5.97, -1.15, 39.14], [-4.5, -0.26, 36.77], [-5.96, -1.18, 34.34], [-4.5, -2.06, 33.15], [-4.5, -0.28, 32.06]], "largest_force_eV_per_A": 0.04}, "notes_on_the_results": {"warnings": ["The joined cell has rearranged, moving an atom of Te in BaTe₃ by 1.9 Å, and another search could end elsewhere.", "The crystals have begun to react or mix, and the values include that. These atoms have lost at least half of their shortest bonds to their own crystal, and are bonded to the other: 4 Te of BaTe₃ (from Te to Ti).", "In the joined cell, through much of the slab of BaTe₃, some distances between neighbours have changed by about 0.3 Å beyond any strain, so it may no longer have the structure that is named."]}, "run_times": ["structure search with the learned potential PET-MAD and D3 (120 atoms): 118 s on 16 vCPUs (Intel Xeon).", "r²SCAN+rVV10 potentials and edges of a bulk crystal in our DFT code (8 atoms): 6 s on 16 vCPUs (AMD EPYC).", "HSE06 band edges of a bulk crystal in our DFT code (8 atoms): 32 s on 16 vCPUs (Intel Xeon).", "r²SCAN+rVV10 relaxation of a slab in our DFT code, 3 runs (48 to 120 atoms): 55 to 210 s each on 16 vCPUs (AMD EPYC, Intel Xeon).", "r²SCAN+rVV10 single point of a slab in our DFT code, 3 runs (48 to 120 atoms): 68 to 333 s each on 16 vCPUs (AMD EPYC)."]}